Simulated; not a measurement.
{"series": "Selective deposition: SiH₂I₂ [diiodosilane] on a layer of each inhibitor on bare W(110)", "what_changes": "the inhibitor", "about": "These values are gathered from the members' own records, and the series may have further members that aren't given here. A pair of members is compared in the methods that have both. The methods disagree on it if two put it in opposite orders, each by more than any stated margin, and it's otherwise too close to tell if one is within that margin. Signs are counted likewise. A percentage is null where the mean size is within the margin. Agreement between methods doesn't show that they're right.", "quantities": [{"quantity": "the whole precursor's adsorption energy on the full layer, in eV", "methods_and_checks": ["Plane-wave PAW DFT on slabs in the DFT code. Learned potentials proposed the structures, r²SCAN+rVV10 converged them, and any other method is a single point on those. Energies have no zero-point terms. Each member has the fastest of its searched reactions, by transition-state theory at 250 °C and 10 Pa, so the sort can change along the series. A product can fall back until its by-product leaves, or until a further step uses it up, which is assumed to take a second. An H atom that splits off an arriving molecule on a metal is assumed not to return. The layer is one packing in a small periodic cell, on an ideal slab, and a missing molecule repeats in every cell. A real layer has a range of gaps, and boundaries and dirt, and can spread aside to make room. A co-reactant can also change it, as by hydrolysing a silane's remaining ligands. So these numbers don't say whether a real film grows. No barrier in a layer has been checked against a measurement. Forty cases on layers were searched again, from another seed and with twice the effort. In r²SCAN+rVV10, 76 bound states moved by 0.06 eV on average (5% of the binding), and three were lower by 0.2 to 0.9 eV. 126 reactions' tops moved by 0.15 eV (13% of their mean distance from the gas's level): 12 were lower by 0.2 to 1.3 eV, and 14 higher by 0.2 to 1.0. So the fastest rate at 250 °C moved over a hundredfold on 17 of 75 faces. Both searches share their potentials and their rules for sites, and can miss the same path. These are calculated steps on ideal slabs, and no forecast of whether or where a film grows, even where the methods agree. A rule that we built on such steps called 22 of 50 published cases of selective deposition rightly (44%), where always saying “no selectivity” gets 25."], "members": [{"member": "BuSH [butanethiol]", "r²SCAN+rVV10": -0.31, "rev-vdW-DF2": -0.27, "optB88-vdW": -0.41}, {"member": "SiMe₃(NMe₂) [(dimethylamino)trimethylsilane]", "r²SCAN+rVV10": -0.43, "rev-vdW-DF2": -0.39, "optB88-vdW": -0.56}, {"member": "aniline", "r²SCAN+rVV10": -0.66, "rev-vdW-DF2": -0.59, "optB88-vdW": -0.74}], "agreement": {"margin": 0.1, "all methods": {"on_each_member's_sign": {"agree": 3, "disagree": 0}, "on_each_pair's_order": {"agree": 3, "disagree": 0}}, "rev-vdW-DF2 against r²SCAN+rVV10": {"on_each_member's_sign": {"agree": 3, "disagree": 0}, "on_each_pair's_order": {"agree": 3, "disagree": 0}, "mean_difference": 0.05, "mean_absolute_difference_as_percent_of_the_mean_size": 10.7, "mean_absolute_difference_in_changes_between_members_as_percent_of_their_mean_size": 8.6}, "optB88-vdW against r²SCAN+rVV10": {"on_each_member's_sign": {"agree": 3, "disagree": 0}, "on_each_pair's_order": {"agree": 3, "disagree": 0}, "mean_difference": -0.103, "mean_absolute_difference_as_percent_of_the_mean_size": 22.1, "mean_absolute_difference_in_changes_between_members_as_percent_of_their_mean_size": 14.3}}}, {"quantity": "the energy of the fastest reaction's top on the full layer, from the reactants, in eV", "methods_and_checks": ["Plane-wave PAW DFT on slabs in the DFT code. Learned potentials proposed the structures, r²SCAN+rVV10 converged them, and any other method is a single point on those. Energies have no zero-point terms. Each member has the fastest of its searched reactions, by transition-state theory at 250 °C and 10 Pa, so the sort can change along the series. A product can fall back until its by-product leaves, or until a further step uses it up, which is assumed to take a second. An H atom that splits off an arriving molecule on a metal is assumed not to return. The layer is one packing in a small periodic cell, on an ideal slab, and a missing molecule repeats in every cell. A real layer has a range of gaps, and boundaries and dirt, and can spread aside to make room. A co-reactant can also change it, as by hydrolysing a silane's remaining ligands. So these numbers don't say whether a real film grows. No barrier in a layer has been checked against a measurement. Forty cases on layers were searched again, from another seed and with twice the effort. In r²SCAN+rVV10, 76 bound states moved by 0.06 eV on average (5% of the binding), and three were lower by 0.2 to 0.9 eV. 126 reactions' tops moved by 0.15 eV (13% of their mean distance from the gas's level): 12 were lower by 0.2 to 1.3 eV, and 14 higher by 0.2 to 1.0. So the fastest rate at 250 °C moved over a hundredfold on 17 of 75 faces. Both searches share their potentials and their rules for sites, and can miss the same path. These are calculated steps on ideal slabs, and no forecast of whether or where a film grows, even where the methods agree. A rule that we built on such steps called 22 of 50 published cases of selective deposition rightly (44%), where always saying “no selectivity” gets 25."], "members": [{"member": "BuSH [butanethiol]", "note": "[C₄H₉S]* + SiH₂I₂ → I* + [C₄H₉S]SiH₂I, where the inhibitor's group is in square brackets. Its top is a constrained structure, and no saddle.", "r²SCAN+rVV10": 1.89, "rev-vdW-DF2": 2.09, "optB88-vdW": 2.38}, {"member": "SiMe₃(NMe₂) [(dimethylamino)trimethylsilane]", "note": "[C₅H₁₄NSi]* + SiH₂I₂ → I* + [C₅H₁₄NSi]SiH₂I*, where the inhibitor's group is in square brackets. Its product has no bond to the surface, and may desorb. Somewhere on its path other bonds changed too, or an inhibitor was pushed up.", "r²SCAN+rVV10": 0.19, "rev-vdW-DF2": 0.21, "optB88-vdW": 0.12}, {"member": "aniline", "note": "[C₆H₅N]H* + SiH₂I₂ → [C₆H₅N]SiH₂I* + HI, where the inhibitor's group is in square brackets, and the product has changes beyond this equation (2 H parted from the Si). Its top is a constrained structure, and no saddle. Somewhere on its path other bonds changed too, or an inhibitor was pushed up.", "r²SCAN+rVV10": -0.72, "rev-vdW-DF2": -0.51, "optB88-vdW": -0.42}], "agreement": {"margin": 0.1, "all methods": {"on_each_member's_sign": {"agree": 3, "disagree": 0}, "on_each_pair's_order": {"agree": 3, "disagree": 0}}, "rev-vdW-DF2 against r²SCAN+rVV10": {"on_each_member's_sign": {"agree": 3, "disagree": 0}, "on_each_pair's_order": {"agree": 3, "disagree": 0}, "mean_difference": 0.143, "mean_absolute_difference_as_percent_of_the_mean_size": 15.4, "mean_absolute_difference_in_changes_between_members_as_percent_of_their_mean_size": 7.3}, "optB88-vdW against r²SCAN+rVV10": {"on_each_member's_sign": {"agree": 3, "disagree": 0}, "on_each_pair's_order": {"agree": 3, "disagree": 0}, "mean_difference": 0.24, "mean_absolute_difference_as_percent_of_the_mean_size": 30.7, "mean_absolute_difference_in_changes_between_members_as_percent_of_their_mean_size": 21.5}}}, {"quantity": "the whole precursor's adsorption energy on the layer with one molecule missing, in eV", "methods_and_checks": ["Plane-wave PAW DFT on slabs in the DFT code. Learned potentials proposed the structures, r²SCAN+rVV10 converged them, and any other method is a single point on those. Energies have no zero-point terms. Each member has the fastest of its searched reactions, by transition-state theory at 250 °C and 10 Pa, so the sort can change along the series. A product can fall back until its by-product leaves, or until a further step uses it up, which is assumed to take a second. An H atom that splits off an arriving molecule on a metal is assumed not to return. The layer is one packing in a small periodic cell, on an ideal slab, and a missing molecule repeats in every cell. A real layer has a range of gaps, and boundaries and dirt, and can spread aside to make room. A co-reactant can also change it, as by hydrolysing a silane's remaining ligands. So these numbers don't say whether a real film grows. No barrier in a layer has been checked against a measurement. Forty cases on layers were searched again, from another seed and with twice the effort. In r²SCAN+rVV10, 76 bound states moved by 0.06 eV on average (5% of the binding), and three were lower by 0.2 to 0.9 eV. 126 reactions' tops moved by 0.15 eV (13% of their mean distance from the gas's level): 12 were lower by 0.2 to 1.3 eV, and 14 higher by 0.2 to 1.0. So the fastest rate at 250 °C moved over a hundredfold on 17 of 75 faces. Both searches share their potentials and their rules for sites, and can miss the same path. These are calculated steps on ideal slabs, and no forecast of whether or where a film grows, even where the methods agree. A rule that we built on such steps called 22 of 50 published cases of selective deposition rightly (44%), where always saying “no selectivity” gets 25."], "members": [{"member": "BuSH [butanethiol]", "r²SCAN+rVV10": -0.41, "rev-vdW-DF2": -0.38, "optB88-vdW": -0.56}, {"member": "SiMe₃(NMe₂) [(dimethylamino)trimethylsilane]", "r²SCAN+rVV10": -3.59, "rev-vdW-DF2": -3.22, "optB88-vdW": -3.12}, {"member": "aniline", "r²SCAN+rVV10": -3.94, "rev-vdW-DF2": -3.53, "optB88-vdW": -3.39}], "agreement": {"margin": 0.1, "all methods": {"on_each_member's_sign": {"agree": 3, "disagree": 0}, "on_each_pair's_order": {"agree": 3, "disagree": 0}}, "rev-vdW-DF2 against r²SCAN+rVV10": {"on_each_member's_sign": {"agree": 3, "disagree": 0}, "on_each_pair's_order": {"agree": 3, "disagree": 0}, "mean_difference": 0.27, "mean_absolute_difference_as_percent_of_the_mean_size": 10.2, "mean_absolute_difference_in_changes_between_members_as_percent_of_their_mean_size": 10.8}, "optB88-vdW against r²SCAN+rVV10": {"on_each_member's_sign": {"agree": 3, "disagree": 0}, "on_each_pair's_order": {"agree": 3, "disagree": 0}, "mean_difference": 0.29, "mean_absolute_difference_as_percent_of_the_mean_size": 14.7, "mean_absolute_difference_in_changes_between_members_as_percent_of_their_mean_size": 19.8}}}]}